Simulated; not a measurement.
{"material": "P-3m1 CaZn₂As₂(10-11) on P-4m2 AlInAs₂(100) [zincblende (110)]", "family": "junctions of semiconductors and insulators", "design": {"substrate": "AlInAs2", "film": "CaZn2As2", "fit": 1}, "method": "One abrupt interface between two stoichiometric slabs in vacuum, at 0 K, with the film strained to the substrate. Indices are on the axes of each space group's standard setting. Each crystal was relaxed beforehand in r²SCAN+rVV10 in VASP. The learned potential PET-MAD ranked its faces and endings, and with D3 chose the arrangement, and but for magnetic metals and some other magnets set the film's thinning and inner displacements and each slab's far face, which DFT holds as they are. r²SCAN+rVV10 in our DFT code (PAW, 480 eV, dipole correction) relaxed up to 6 Å on each side of the interface, and the same atoms of each slab alone, for up to three pairs of endings. The values are those of the pair with the highest work of separation less the cost of its two cuts, which is the potential's less what the bare slabs gain in DFT. Band edges are those of the unstrained bulk crystals in HSE06, plus any spin–orbit shift from r²SCAN in VASP, lined up by the atoms' potentials in each slab's middle, and followed to the interface along any field there.", "check_against_measurements": {"summary": "The valence offsets were compared with published measurements on 103 pairs, whatever face was measured, and the conduction offsets on 40, many of them derived from measured gaps. They were 0.91 and 0.93 eV off (root mean square). Half of the valence offsets were within 0.38 eV, but 19 missed by over 1 eV, and the worst by 3.9 eV. Sorted afterwards, those with a face that is said to be made neutral by a partly filled plane, or with a warning of a field, did no better than predicting no change, and those with a gap of over 6 eV were about 1.2 eV off. The work and the dipole are unchecked. About a fifth of the library was added after this comparison: most of its magnets, ordered alloys and semimetals, every crystal of over 24 atoms, and those with Pr, Nd or a noble gas.", "properties": {"valence offset": {"bar": "missed, with a mean error in a change of 0.92 eV, against a bar of 0.35 and 1.76 for predicting no change", "least_change_taken_as_resolved": "0.95 eV"}, "conduction offset": {"bar": "missed, with a mean error in a change of 0.70 eV, against a bar of 0.35 and 1.42 for predicting no change", "least_change_taken_as_resolved": "0.95 eV"}}}, "warnings": ["Under this face, AlInAs₂'s ordered cell has planes with unlike shares of In and Al, where a random alloy's are alike. So its bare levels and the values belong to this ordering and ending, and needn't be the alloy's.", "AlInAs₂ is a small ordered cell, which stands for a crystal whose mixed atoms are usually disordered. Its gap and band edges may differ from a random one's by a few tenths of an eV.", "Nothing tests how far the two crystals would react in time, or whether this interface could be grown. Other faces, endings or oxygen contents can give very different values."], "substrate": {"formula": "AlInAs2", "space_group": "P-4m2", "lattice_lengths_A": [4.14, 4.14, 5.898], "face": "(100)", "cells_in_the_ending": 1, "outer_planes_before_relaxing": "AlAs, InAs at 2.1 Å", "on_the_relaxed_bare_face": "each element's outermost atom lies at a depth of 0.0 Å for As, 0.8 Å for Al and 2.2 Å for In", "hse06_gap_eV": 1.4, "r2scan_rvv10_gap_without_spin_orbit_coupling_eV": 1.22, "spin_orbit_coupling_included": true, "bare_ionisation_energy_eV": 5.45, "bare_electron_affinity_eV": 4.05}, "film": {"formula": "CaZn2As2", "space_group": "P-3m1", "lattice_lengths_A": [4.134, 4.134, 6.963], "face": "(10-11)", "cells_in_the_ending": 1, "outer_planes_before_relaxing": "Zn, CaAs at 0.8 Å, As at 1.2 Å, Zn at 1.9 Å", "on_the_relaxed_bare_face": "each element's outermost atom lies at a depth of 0.0 Å for Zn, 0.1 Å for As and 0.5 Å for Ca", "note": "The lattice lengths are the unstrained crystal's, and the bare levels the strained film's.", "hse06_gap_eV": 1.21, "r2scan_rvv10_gap_without_spin_orbit_coupling_eV": 0.89, "spin_orbit_coupling_included": true, "bare_ionisation_energy_eV": 4.01, "bare_electron_affinity_eV": 2.8}, "fit": "3 cells of CaZn₂As₂(10-11) on 4 of AlInAs₂(100), with [2-1-1-3] along [010], in 97.7 Å² and 201 atoms; the film is strained by +4.6% and −3.9% in the plane and +0.1% along its normal", "values": {"valence_offset_eV": 0.58, "conduction_offset_eV": 0.4, "work_of_separation_J_per_m2": 0.47, "shortest_distance_across_A": 2.42, "interface_dipole_eV": -0.86, "alignment": "staggered (type II), with the lower conduction edge in AlInAs₂ and the higher valence edge in CaZn₂As₂"}, "standard_errors": {"valence_offset_eV": 0.06, "conduction_offset_eV": 0.06, "interface_dipole_eV": 0.14, "shortest_distance_across_A": 0.02}, "definitions": {"valence_offset_eV": "The film's valence edge less the substrate's.", "conduction_offset_eV": "The film's conduction edge less the substrate's.", "work_of_separation_J_per_m2": "The energy to part the interface into two relaxed slabs, with the film still strained.", "shortest_distance_across_A": "The shortest distance between an atom of the substrate and one of the film.", "interface_dipole_eV": "How far joining raises the film's levels against the substrate's, from where a common vacuum level puts them.", "standard_errors": "Rough allowances for tied endings, a field in a slab, charge in r²SCAN's bands or a semimetal's gap on the k-mesh. They aren't statistical, and leave out the method's own error."}, "search": ["the learned potential PET-MAD, with D3's dispersion, relaxed 32 placings of 2 pairs of endings, and has a work of separation of 0.50 J/m² for this one", "AlInAs₂ ends, before relaxing and in one cell of its face, in AlAs, InAs at 2.1 Å", "CaZn₂As₂ ends, before relaxing and in one cell of its face, in Zn, CaAs at 0.8 Å, As at 1.2 Å, Zn at 1.9 Å", "AlInAs₂'s indices are on its ordered cell's axes, and its (100) is the (110) face of its parent zincblende"], "other_endings": ["in the same DFT with AlInAs₂ ending in InAs, AlAs at 2.1 Å, which ranks 0.00 J/m² behind: valence offset +0.71 eV, conduction offset +0.52 eV, dipole −0.59 eV and work of separation 0.47 J/m², with a bare ionisation energy of 5.30 eV for AlInAs₂ and Zn–As nearest across (its joined cell's furthest atom, of In, moved 0.59 Å)", "another pair of endings ties with the first, in this ranking or in the potential's alone, so its values could have come first"], "bonding": "shortest distance across 2.42 Å (Zn–As, the film's atom first); contacts within 1.17 times their covalent radii and 0.7 Å of both atoms' shortest: Zn–As 2.0 per nm² at 2.42–2.47 Å, As–Al 2.0 per nm² at 2.68–2.79 Å, Ca–As 2.0 per nm² at 2.96–3.12 Å", "structure": {"cell_A": [[-8.28, 0.0, 0.0], [-4.14, -11.796, 0.0], [0.0, 0.0, 60.48]], "symbols": "In As Al As In As Al As In As Al As In As Al As In As Al As In As Al As In As Al As In As Al As In As Al As In As Al As In As Al As In As Al As In As Al As In As Al As In As Al As In As Al As In As Al As In As Al As In As Al As In As Al As In As Al As In As Al As In As Al As In As Al As Zn As Ca As Zn Zn As Ca As Zn Zn As Ca As Zn Zn As Ca As Zn Zn As Ca As Zn Zn As Ca As Zn Zn As Ca As Zn Zn As Ca As Zn Zn As Ca As Zn Zn As Ca As Zn Zn As Ca As Zn Zn As Ca As Zn Zn As Ca As Zn Zn As Ca As Zn Zn As Ca As Zn Zn As Ca As Zn Zn As Ca As Zn Zn As Ca As Zn Zn As Ca As Zn Zn As Ca As Zn Zn As Ca As Zn", "substrate_atoms": 96, "positions_from_the_learned_potential_A": [[-8.28, -6.34, 8.21], [-6.21, -1.82, 7.56], [-6.21, -2.95, 9.74], [-8.28, -4.3, 9.81], [-8.28, -5.91, 11.9], [-6.21, -1.63, 11.86], [-6.21, -2.95, 13.95], [-8.28, -4.3, 13.95], [-8.28, -5.9, 16.02], [-6.21, -1.6, 16.02], [-6.21, -2.95, 18.09], [-8.28, -4.3, 18.09], [-8.28, -5.9, 20.16], [-6.21, -1.6, 20.16], [-6.21, -2.95, 22.23], [-8.28, -4.3, 22.23], [-8.28, -5.9, 24.3], [-6.21, -1.6, 24.3], [-6.17, -2.98, 26.35], [-8.26, -4.31, 26.38], [-8.33, -5.93, 28.45], [-6.14, -1.51, 28.35], [-6.33, -2.85, 30.37], [-8.43, -4.08, 30.27], [-4.14, -6.34, 8.21], [-2.07, -1.82, 7.56], [-2.07, -2.95, 9.74], [-4.14, -4.3, 9.81], [-4.14, -5.91, 11.9], [-2.07, -1.63, 11.86], [-2.07, -2.95, 13.95], [-4.14, -4.3, 13.95], [-4.14, -5.9, 16.02], [-2.07, -1.6, 16.02], [-2.07, -2.95, 18.09], [-4.14, -4.3, 18.09], [-4.14, -5.9, 20.16], [-2.07, -1.6, 20.16], [-2.07, -2.95, 22.23], [-4.14, -4.3, 22.23], [-4.14, -5.9, 24.3], [-2.07, -1.6, 24.3], [-2.06, -2.96, 26.39], [-4.11, -4.33, 26.39], [-4.13, -5.87, 28.52], [-2.15, -1.64, 28.5], [-2.38, -3.1, 30.55], [-4.43, -4.41, 30.64], [-4.14, -0.44, 8.21], [-6.21, -7.72, 7.56], [-6.21, -8.85, 9.74], [-8.28, -10.2, 9.81], [-4.14, -0.01, 11.9], [-6.21, -7.53, 11.86], [-6.21, -8.85, 13.95], [-8.28, -10.2, 13.95], [-4.14, 0.0, 16.02], [-6.21, -7.5, 16.02], [-6.21, -8.85, 18.09], [-8.28, -10.2, 18.09], [-4.14, 0.0, 20.16], [-6.21, -7.5, 20.16], [-6.21, -8.85, 22.23], [-8.28, -10.2, 22.23], [-4.14, 0.0, 24.3], [-6.21, -7.5, 24.3], [-6.22, -8.85, 26.3], [-8.31, -10.13, 26.31], [-8.21, -11.72, 28.34], [-6.19, -7.46, 28.33], [-6.02, -9.27, 29.88], [-7.98, -10.42, 30.64], [-8.28, -0.44, 8.21], [-10.35, -7.72, 7.56], [-10.35, -8.85, 9.74], [-4.14, -10.2, 9.81], [-8.28, -0.01, 11.9], [-10.35, -7.53, 11.86], [-10.35, -8.85, 13.95], [-4.14, -10.2, 13.95], [0.0, 0.0, 16.02], [-10.35, -7.5, 16.02], [-10.35, -8.85, 18.09], [-4.14, -10.2, 18.09], [0.0, 0.0, 20.16], [-10.35, -7.5, 20.16], [-10.35, -8.85, 22.23], [-4.14, -10.2, 22.23], [0.0, 0.0, 24.3], [-10.35, -7.5, 24.3], [-10.4, -8.81, 26.4], [-4.17, -10.2, 26.37], [-8.31, -0.12, 28.36], [-10.35, -7.54, 28.58], [-10.09, -9.15, 30.49], [-3.94, -10.34, 30.43], [-9.42, -8.0, 52.92], [-11.3, -9.59, 52.8], [-4.39, -7.07, 52.46], [-7.13, -8.49, 52.33], [-8.9, -10.15, 51.43], [-3.38, -9.53, 50.31], [-3.87, -7.21, 49.56], [-6.66, -8.6, 49.31], [-9.43, -9.97, 49.03], [-9.89, -7.62, 48.36], [-4.28, -7.1, 47.08], [-6.14, -8.71, 46.37], [-8.91, -10.1, 46.13], [-10.3, -7.56, 45.89], [-3.89, -9.18, 45.17], [-6.56, -8.65, 43.89], [-8.42, -10.27, 43.18], [-9.81, -7.73, 42.94], [-4.3, -9.11, 42.7], [-4.79, -6.8, 41.99], [-8.83, -10.21, 40.71], [-9.31, -7.89, 39.99], [-3.81, -9.28, 39.75], [-5.2, -6.74, 39.51], [-7.06, -8.36, 38.8], [-9.73, -7.83, 37.52], [-3.31, -9.42, 36.9], [-4.68, -6.86, 36.55], [-7.46, -8.28, 36.36], [-9.35, -9.82, 35.68], [-3.85, -9.3, 34.48], [-4.28, -7.03, 33.59], [-7.05, -8.48, 33.37], [-9.97, -9.78, 33.22], [-10.28, -7.41, 32.91], [-6.66, -0.14, 52.92], [-8.54, -1.73, 52.8], [-5.77, -11.0, 52.46], [-4.37, -0.62, 52.33], [-6.14, -2.29, 51.43], [-0.62, -1.67, 50.31], [-5.25, -11.14, 49.56], [-3.9, -0.73, 49.31], [-6.67, -2.1, 49.03], [-11.27, -11.56, 48.36], [-5.66, -11.03, 47.08], [-3.38, -0.85, 46.37], [-6.15, -2.24, 46.13], [-11.68, -11.49, 45.89], [-1.13, -1.31, 45.17], [-3.8, -0.79, 43.89], [-5.66, -2.4, 43.18], [-11.19, -11.66, 42.94], [-1.54, -1.25, 42.7], [-6.17, -10.73, 41.99], [-6.07, -2.34, 40.71], [-6.55, -0.03, 39.99], [-1.05, -1.42, 39.75], [-6.58, -10.67, 39.51], [-4.31, -0.49, 38.8], [-11.11, -11.76, 37.52], [-8.75, -1.6, 36.78], [-6.07, -10.82, 36.64], [-4.72, -0.38, 36.25], [-6.51, -2.01, 35.47], [-1.16, -1.4, 34.45], [-5.67, -10.91, 33.81], [-4.16, -0.38, 33.17], [-6.81, -1.9, 32.83], [-11.96, -11.48, 32.54], [-8.04, -4.07, 52.92], [-9.92, -5.66, 52.8], [-3.01, -3.14, 52.46], [-5.75, -4.56, 52.33], [-7.52, -6.22, 51.43], [-2.0, -5.6, 50.31], [-2.49, -3.28, 49.56], [-5.28, -4.67, 49.31], [-8.05, -6.04, 49.03], [-8.51, -3.69, 48.36], [-2.9, -3.16, 47.08], [-4.76, -4.78, 46.37], [-7.53, -6.17, 46.13], [-8.92, -3.63, 45.89], [-2.51, -5.25, 45.17], [-5.18, -4.72, 43.89], [-7.04, -6.34, 43.18], [-8.43, -3.79, 42.94], [-2.92, -5.18, 42.7], [-3.41, -2.87, 41.99], [-7.45, -6.27, 40.71], [-7.93, -3.96, 39.99], [-2.43, -5.35, 39.75], [-3.82, -2.81, 39.51], [-5.69, -4.42, 38.8], [-8.35, -3.9, 37.52], [-1.96, -5.45, 36.83], [-3.34, -2.92, 36.54], [-6.09, -4.31, 36.3], [-7.98, -5.97, 35.72], [-2.44, -5.28, 34.34], [-2.69, -2.94, 33.31], [-5.62, -4.56, 33.31], [-8.36, -5.96, 33.32], [-8.65, -3.64, 32.69]], "relaxed_positions_A": [[-8.28, -6.34, 8.21], [-6.21, -1.82, 7.56], [-6.21, -2.95, 9.74], [-8.28, -4.3, 9.81], [-8.28, -5.91, 11.9], [-6.21, -1.63, 11.86], [-6.21, -2.95, 13.95], [-8.28, -4.3, 13.95], [-8.28, -5.9, 16.02], [-6.21, -1.6, 16.02], [-6.21, -2.95, 18.09], [-8.28, -4.3, 18.09], [-8.28, -5.9, 20.16], [-6.21, -1.6, 20.16], [-6.21, -2.95, 22.23], [-8.28, -4.3, 22.23], [-8.28, -5.9, 24.3], [-6.21, -1.6, 24.3], [-6.17, -2.97, 26.37], [-8.26, -4.32, 26.39], [-8.34, -5.92, 28.48], [-6.14, -1.5, 28.36], [-6.34, -2.85, 30.39], [-8.44, -4.07, 30.28], [-4.14, -6.34, 8.21], [-2.07, -1.82, 7.56], [-2.07, -2.95, 9.74], [-4.14, -4.3, 9.81], [-4.14, -5.91, 11.9], [-2.07, -1.63, 11.86], [-2.07, -2.95, 13.95], [-4.14, -4.3, 13.95], [-4.14, -5.9, 16.02], [-2.07, -1.6, 16.02], [-2.07, -2.95, 18.09], [-4.14, -4.3, 18.09], [-4.14, -5.9, 20.16], [-2.07, -1.6, 20.16], [-2.07, -2.95, 22.23], [-4.14, -4.3, 22.23], [-4.14, -5.9, 24.3], [-2.07, -1.6, 24.3], [-2.06, -2.96, 26.39], [-4.11, -4.34, 26.39], [-4.15, -5.87, 28.54], [-2.15, -1.63, 28.5], [-2.38, -3.11, 30.55], [-4.44, -4.4, 30.65], [-4.14, -0.44, 8.21], [-6.21, -7.72, 7.56], [-6.21, -8.85, 9.74], [-8.28, -10.2, 9.81], [-4.14, -0.01, 11.9], [-6.21, -7.53, 11.86], [-6.21, -8.85, 13.95], [-8.28, -10.2, 13.95], [-4.14, 0.0, 16.02], [-6.21, -7.5, 16.02], [-6.21, -8.85, 18.09], [-8.28, -10.2, 18.09], [-4.14, 0.0, 20.16], [-6.21, -7.5, 20.16], [-6.21, -8.85, 22.23], [-8.28, -10.2, 22.23], [-4.14, 0.0, 24.3], [-6.21, -7.5, 24.3], [-6.22, -8.85, 26.31], [-8.31, -10.13, 26.31], [-8.21, -11.71, 28.34], [-6.21, -7.46, 28.34], [-6.03, -9.29, 29.88], [-7.99, -10.42, 30.66], [-8.28, -0.44, 8.21], [-10.35, -7.72, 7.56], [-10.35, -8.85, 9.74], [-4.14, -10.2, 9.81], [-8.28, -0.01, 11.9], [-10.35, -7.53, 11.86], [-10.35, -8.85, 13.95], [-4.14, -10.2, 13.95], [0.0, 0.0, 16.02], [-10.35, -7.5, 16.02], [-10.35, -8.85, 18.09], [-4.14, -10.2, 18.09], [0.0, 0.0, 20.16], [-10.35, -7.5, 20.16], [-10.35, -8.85, 22.23], [-4.14, -10.2, 22.23], [0.0, 0.0, 24.3], [-10.35, -7.5, 24.3], [-10.4, -8.82, 26.4], [-4.17, -10.21, 26.37], [-8.31, -0.11, 28.37], [-10.36, -7.54, 28.56], [-10.09, -9.16, 30.46], [-3.95, -10.33, 30.46], [-9.42, -8.01, 52.93], [-11.3, -9.6, 52.82], [-4.39, -7.08, 52.48], [-7.13, -8.5, 52.34], [-8.9, -10.16, 51.44], [-3.38, -9.54, 50.32], [-3.87, -7.22, 49.57], [-6.66, -8.61, 49.33], [-9.42, -9.98, 49.04], [-9.89, -7.63, 48.37], [-4.28, -7.11, 47.1], [-6.14, -8.72, 46.38], [-8.91, -10.11, 46.14], [-10.3, -7.57, 45.9], [-3.89, -9.19, 45.19], [-6.55, -8.66, 43.91], [-8.42, -10.28, 43.19], [-9.81, -7.74, 42.95], [-4.3, -9.12, 42.71], [-4.79, -6.81, 42.0], [-8.83, -10.22, 40.72], [-9.31, -7.9, 40.01], [-3.81, -9.29, 39.77], [-5.2, -6.75, 39.52], [-7.06, -8.37, 38.81], [-9.73, -7.84, 37.53], [-3.31, -9.42, 36.89], [-4.68, -6.87, 36.56], [-7.45, -8.3, 36.39], [-9.34, -9.84, 35.7], [-3.86, -9.32, 34.47], [-4.27, -7.03, 33.56], [-7.05, -8.49, 33.43], [-9.95, -9.8, 33.23], [-10.27, -7.43, 32.91], [-6.66, -0.15, 52.93], [-8.54, -1.74, 52.82], [-5.77, -11.01, 52.48], [-4.37, -0.64, 52.34], [-6.14, -2.3, 51.44], [-0.62, -1.68, 50.32], [-5.25, -11.15, 49.57], [-3.9, -0.74, 49.33], [-6.66, -2.11, 49.04], [-11.27, -11.57, 48.37], [-5.66, -11.04, 47.1], [-3.38, -0.86, 46.38], [-6.15, -2.25, 46.14], [-11.68, -11.5, 45.9], [-1.13, -1.32, 45.19], [-3.79, -0.8, 43.91], [-5.66, -2.41, 43.19], [-11.19, -11.67, 42.95], [-1.54, -1.26, 42.71], [-6.17, -10.74, 42.0], [-6.07, -2.35, 40.72], [-6.55, -0.04, 40.01], [-1.05, -1.43, 39.77], [-6.58, -10.68, 39.52], [-4.3, -0.5, 38.81], [-11.11, -11.77, 37.53], [-8.75, -1.61, 36.78], [-6.06, -10.83, 36.65], [-4.72, -0.4, 36.27], [-6.51, -2.01, 35.5], [-1.13, -1.42, 34.43], [-5.67, -10.93, 33.81], [-4.15, -0.39, 33.21], [-6.82, -1.91, 32.85], [-11.93, -11.47, 32.57], [-8.04, -4.08, 52.93], [-9.92, -5.67, 52.82], [-3.01, -3.15, 52.48], [-5.75, -4.57, 52.34], [-7.52, -6.23, 51.44], [-2.0, -5.61, 50.32], [-2.49, -3.29, 49.57], [-5.28, -4.68, 49.33], [-8.04, -6.05, 49.04], [-8.51, -3.7, 48.37], [-2.9, -3.17, 47.1], [-4.76, -4.79, 46.38], [-7.53, -6.18, 46.14], [-8.92, -3.64, 45.9], [-2.51, -5.26, 45.19], [-5.17, -4.73, 43.91], [-7.04, -6.35, 43.19], [-8.43, -3.8, 42.95], [-2.92, -5.19, 42.71], [-3.41, -2.88, 42.0], [-7.45, -6.28, 40.72], [-7.93, -3.97, 40.01], [-2.43, -5.36, 39.77], [-3.82, -2.82, 39.52], [-5.68, -4.43, 38.81], [-8.35, -3.91, 37.53], [-1.96, -5.46, 36.82], [-3.33, -2.93, 36.55], [-6.07, -4.32, 36.32], [-7.95, -5.99, 35.73], [-2.44, -5.3, 34.34], [-2.7, -2.95, 33.31], [-5.64, -4.57, 33.35], [-8.35, -5.99, 33.32], [-8.66, -3.67, 32.71]], "largest_force_eV_per_A": 0.027}, "run_times": ["structure search with the learned potential PET-MAD and D3 (201 atoms): 343 s on 16 vCPUs (AMD EPYC).", "r²SCAN+rVV10 potentials and edges of a bulk crystal in our DFT code, 2 runs (4 to 5 atoms): 4 to 8 s each on 16 vCPUs (AMD EPYC, Intel Xeon).", "HSE06 band edges of a bulk crystal in our DFT code, 2 runs (4 to 5 atoms): 7 to 12 s each on 16 vCPUs (AMD EPYC, Intel Xeon).", "r²SCAN+rVV10 relaxation of a slab in our DFT code, 5 runs (96 to 201 atoms): 159 to 931 s each on 16 vCPUs (Intel Xeon).", "r²SCAN+rVV10 single point of a slab in our DFT code, 5 runs (96 to 201 atoms): 106 to 608 s each on 16 vCPUs (Intel Xeon)."]}